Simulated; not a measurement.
{"series": "Diffusion of Cr in place of Cu, with one Cu vacancy, along grain boundaries of CuAl2 (θ phase)", "what_changes": "the boundary", "about": "These values are gathered from the members' own records, and the series may have further members that aren't given here. A pair of members is compared in the methods that have both. The methods disagree on it if two put it in opposite orders, each by more than any stated margin, and it's otherwise too close to tell if one is within that margin. Signs are counted likewise. A percentage is null where the mean size is within the margin. Agreement between methods doesn't show that they're right.", "quantities": [{"quantity": "migration barrier in the easiest direction, in eV", "methods_and_checks": ["r²SCAN forms and saddles in the DFT code, from a learned potential's search, with the other methods as single points on those structures, scaled to their own lattices. They're at 0 K, with one defect in a small periodic cell. Each migration barrier counts from the lowest state in its own cell, so a boundary that binds the mover can have a higher one than the crystal and still carry more. A migration barrier leaves out the cost of forming the defect. Antisites weren't sought beside a guest, while one of the host's own defects stands for any small group that was found with that atom less or more. Too few measurements could be compared to pass or fail our migration barriers in conducting compounds. The mean error of r²SCAN was 1.56 eV for 3 loosely measured activation energies of guests in films of TiN (205% of their size, with all of ours too high). Such measurements disagree widely, and a film may have open gaps between its grains."], "members": [{"member": "(112)[1-10] symmetric tilt boundary", "note": "At the boundary its lowest form is Al on Cu, Al on Cu, Cu on Al, Cu on Al and an empty site of Cu, which in r²SCAN is 0.04 eV under the lowest listed one with no antisite. For Cr in place of Cu, with one Cu vacancy, at the boundary: its lowest form has an atom on another element's site, and might come apart. Such forms weren't sought systematically, so other cells may have one that was missed. The relaxed hops of its routes don't pass that form, so its barriers assume equilibrium between the forms, and leaving it may take more. For Cr in place of Cu, with one Cu vacancy, at the boundary: its route along [1-10] passes a form with an atom on another element's site, and such routes weren't sought systematically. At the boundary a lone Cu vacancy's lowest route passes through antisites in r²SCAN. Those weren't sought systematically beside the guest, so the guest's barrier may be too high, and its values don't compare with that vacancy's.", "r²SCAN": 2.37, "PBEsol": 2.85, "RPBE": 2.28}, {"member": "(211) twin boundary", "r²SCAN": 1.39, "PBEsol": 1.28, "RPBE": 1.12}], "agreement": {"margin": 0.05, "PBEsol against r²SCAN": {"on_each_member's_sign": {"agree": 2, "disagree": 0}, "on_each_pair's_order": {"agree": 1, "disagree": 0}, "mean_difference": 0.185, "mean_absolute_difference_as_percent_of_the_mean_size": 15.7, "mean_absolute_difference_in_changes_between_members_as_percent_of_their_mean_size": 60.2}, "RPBE against r²SCAN": {"on_each_member's_sign": {"agree": 2, "disagree": 0}, "on_each_pair's_order": {"agree": 1, "disagree": 0}, "mean_difference": -0.18, "mean_absolute_difference_as_percent_of_the_mean_size": 9.6, "mean_absolute_difference_in_changes_between_members_as_percent_of_their_mean_size": 18.4}}}, {"quantity": "segregation energy of the lowest state, in eV (negative where it's bound)", "methods_and_checks": ["r²SCAN forms and saddles in the DFT code, from a learned potential's search, with the other methods as single points on those structures, scaled to their own lattices. They're at 0 K, with one defect in a small periodic cell. Each migration barrier counts from the lowest state in its own cell, so a boundary that binds the mover can have a higher one than the crystal and still carry more. A migration barrier leaves out the cost of forming the defect. Antisites weren't sought beside a guest, while one of the host's own defects stands for any small group that was found with that atom less or more. Too few measurements could be compared to pass or fail our migration barriers in conducting compounds. The mean error of r²SCAN was 1.56 eV for 3 loosely measured activation energies of guests in films of TiN (205% of their size, with all of ours too high). Such measurements disagree widely, and a film may have open gaps between its grains. "], "members": [{"member": "(112)[1-10] symmetric tilt boundary", "note": "At the boundary its lowest form is Al on Cu, Al on Cu, Cu on Al, Cu on Al and an empty site of Cu, which in r²SCAN is 0.04 eV under the lowest listed one with no antisite. For Cr in place of Cu, with one Cu vacancy, at the boundary: its lowest form has an atom on another element's site, and might come apart. Such forms weren't sought systematically, so other cells may have one that was missed. The relaxed hops of its routes don't pass that form, so its barriers assume equilibrium between the forms, and leaving it may take more. For Cr in place of Cu, with one Cu vacancy, at the boundary: its route along [1-10] passes a form with an atom on another element's site, and such routes weren't sought systematically. For Cr in place of Cu, with one Cu vacancy, in the perfect crystal: its route in any direction passes a form with an atom on another element's site, and such routes weren't sought systematically. For Cr in place of Cu, with one Cu vacancy, in the perfect crystal: its highest hop in any direction moves 3 atoms at once, by 7.4 Å in all, in a cell only 9.6 Å wide, so its barrier may depend on that width. At the boundary a lone Cu vacancy's lowest route passes through antisites in r²SCAN. Those weren't sought systematically beside the guest, so the guest's barrier may be too high, and its values don't compare with that vacancy's.", "r²SCAN": -1.3, "PBEsol": -1.56, "RPBE": -1.29}, {"member": "(211) twin boundary", "r²SCAN": -0.97, "PBEsol": -0.46, "RPBE": -0.63}], "agreement": {"margin": 0.05, "PBEsol against r²SCAN": {"on_each_member's_sign": {"agree": 2, "disagree": 0}, "on_each_pair's_order": {"agree": 1, "disagree": 0}, "mean_difference": 0.125, "mean_absolute_difference_as_percent_of_the_mean_size": 33.9, "mean_absolute_difference_in_changes_between_members_as_percent_of_their_mean_size": 233.3}, "RPBE against r²SCAN": {"on_each_member's_sign": {"agree": 2, "disagree": 0}, "on_each_pair's_order": {"agree": 1, "disagree": 0}, "mean_difference": 0.175, "mean_absolute_difference_as_percent_of_the_mean_size": 15.4, "mean_absolute_difference_in_changes_between_members_as_percent_of_their_mean_size": 100.0}}}, {"quantity": "migration barrier in the easiest direction less the perfect crystal's, in eV", "methods_and_checks": ["r²SCAN forms and saddles in the DFT code, from a learned potential's search, with the other methods as single points on those structures, scaled to their own lattices. They're at 0 K, with one defect in a small periodic cell. Each migration barrier counts from the lowest state in its own cell, so a boundary that binds the mover can have a higher one than the crystal and still carry more. A migration barrier leaves out the cost of forming the defect. Antisites weren't sought beside a guest, while one of the host's own defects stands for any small group that was found with that atom less or more. Too few measurements could be compared to pass or fail our migration barriers in conducting compounds. The mean error of r²SCAN was 1.56 eV for 3 loosely measured activation energies of guests in films of TiN (205% of their size, with all of ours too high). Such measurements disagree widely, and a film may have open gaps between its grains."], "members": [{"member": "(112)[1-10] symmetric tilt boundary", "note": "At the boundary its lowest form is Al on Cu, Al on Cu, Cu on Al, Cu on Al and an empty site of Cu, which in r²SCAN is 0.04 eV under the lowest listed one with no antisite. For Cr in place of Cu, with one Cu vacancy, at the boundary: its lowest form has an atom on another element's site, and might come apart. Such forms weren't sought systematically, so other cells may have one that was missed. The relaxed hops of its routes don't pass that form, so its barriers assume equilibrium between the forms, and leaving it may take more. For Cr in place of Cu, with one Cu vacancy, at the boundary: its route along [1-10] passes a form with an atom on another element's site, and such routes weren't sought systematically. For Cr in place of Cu, with one Cu vacancy, in the perfect crystal: its route in any direction passes a form with an atom on another element's site, and such routes weren't sought systematically. For Cr in place of Cu, with one Cu vacancy, in the perfect crystal: its highest hop in any direction moves 3 atoms at once, by 7.4 Å in all, in a cell only 9.6 Å wide, so its barrier may depend on that width. At the boundary a lone Cu vacancy's lowest route passes through antisites in r²SCAN. Those weren't sought systematically beside the guest, so the guest's barrier may be too high, and its values don't compare with that vacancy's.", "r²SCAN": 1.31, "PBEsol": 1.28, "RPBE": 1.12}, {"member": "(211) twin boundary", "r²SCAN": 0.33, "PBEsol": -0.29, "RPBE": -0.04}], "agreement": {"margin": 0.05, "PBEsol against r²SCAN": {"on_each_member's_sign": {"agree": 1, "disagree": 1}, "on_each_pair's_order": {"agree": 1, "disagree": 0}, "mean_difference": -0.325, "mean_absolute_difference_as_percent_of_the_mean_size": 39.6, "mean_absolute_difference_in_changes_between_members_as_percent_of_their_mean_size": 60.2}, "RPBE against r²SCAN": {"on_each_member's_sign": {"agree": 1, "disagree": 0, "too_close_to_tell": 1}, "on_each_pair's_order": {"agree": 1, "disagree": 0}, "mean_difference": -0.28, "mean_absolute_difference_as_percent_of_the_mean_size": 34.1, "mean_absolute_difference_in_changes_between_members_as_percent_of_their_mean_size": 18.4}}}, {"quantity": "activation energy of that mover's dilute flux in the easiest direction less the perfect crystal's, in eV (with the segregation energy counted)", "methods_and_checks": ["r²SCAN forms and saddles in the DFT code, from a learned potential's search, with the other methods as single points on those structures, scaled to their own lattices. They're at 0 K, with one defect in a small periodic cell. Each migration barrier counts from the lowest state in its own cell, so a boundary that binds the mover can have a higher one than the crystal and still carry more. A migration barrier leaves out the cost of forming the defect. Antisites weren't sought beside a guest, while one of the host's own defects stands for any small group that was found with that atom less or more. Too few measurements could be compared to pass or fail our migration barriers in conducting compounds. The mean error of r²SCAN was 1.56 eV for 3 loosely measured activation energies of guests in films of TiN (205% of their size, with all of ours too high). Such measurements disagree widely, and a film may have open gaps between its grains. "], "members": [{"member": "(112)[1-10] symmetric tilt boundary", "note": "At the boundary its lowest form is Al on Cu, Al on Cu, Cu on Al, Cu on Al and an empty site of Cu, which in r²SCAN is 0.04 eV under the lowest listed one with no antisite. For Cr in place of Cu, with one Cu vacancy, at the boundary: its lowest form has an atom on another element's site, and might come apart. Such forms weren't sought systematically, so other cells may have one that was missed. The relaxed hops of its routes don't pass that form, so its barriers assume equilibrium between the forms, and leaving it may take more. For Cr in place of Cu, with one Cu vacancy, at the boundary: its route along [1-10] passes a form with an atom on another element's site, and such routes weren't sought systematically. For Cr in place of Cu, with one Cu vacancy, in the perfect crystal: its route in any direction passes a form with an atom on another element's site, and such routes weren't sought systematically. For Cr in place of Cu, with one Cu vacancy, in the perfect crystal: its highest hop in any direction moves 3 atoms at once, by 7.4 Å in all, in a cell only 9.6 Å wide, so its barrier may depend on that width. At the boundary a lone Cu vacancy's lowest route passes through antisites in r²SCAN. Those weren't sought systematically beside the guest, so the guest's barrier may be too high, and its values don't compare with that vacancy's.", "r²SCAN": 0.01, "PBEsol": -0.28, "RPBE": -0.17}, {"member": "(211) twin boundary", "r²SCAN": -0.64, "PBEsol": -0.75, "RPBE": -0.67}], "agreement": {"margin": 0.05, "PBEsol against r²SCAN": {"on_each_member's_sign": {"agree": 1, "disagree": 0, "too_close_to_tell": 1}, "on_each_pair's_order": {"agree": 1, "disagree": 0}, "mean_difference": -0.2, "mean_absolute_difference_as_percent_of_the_mean_size": 61.5, "mean_absolute_difference_in_changes_between_members_as_percent_of_their_mean_size": 27.7}, "RPBE against r²SCAN": {"on_each_member's_sign": {"agree": 1, "disagree": 0, "too_close_to_tell": 1}, "on_each_pair's_order": {"agree": 1, "disagree": 0}, "mean_difference": -0.105, "mean_absolute_difference_as_percent_of_the_mean_size": 32.3, "mean_absolute_difference_in_changes_between_members_as_percent_of_their_mean_size": 23.1}}}]}